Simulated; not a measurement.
{"series": "Ordered monolayers: R–COOH → RCOO* + H*; bare anatase TiO₂(101); 5.17 molecules per nm²", "what_changes": "the tail", "about": "These values are gathered from the members' own records, and the series may have further members that aren't given here. A pair of members is compared in the methods that have both. The methods disagree on it if two put it in opposite orders, each by more than any stated margin, and it's otherwise too close to tell if one is within that margin. Signs are counted likewise. A percentage is null where the mean size is within the margin. Agreement between methods doesn't show that they're right.", "quantities": [{"quantity": "the energy of the equation, per molecule, in eV", "methods_and_checks": ["Plane-wave PAW DFT in VASP 6.6.1, at 0 K with no vibrations. rev-vdW-DF2 relaxed the structures, and r²SCAN+rVV10, optB88-vdW and BEEF-vdW are single points on those. These calculations missed our marks against measured monolayers, as their changes of work function are off by 69 to 87%, mostly too negative, and their energies are unchecked. A second, harder search of 55 random layers found a packing over 0.1 eV lower for 3 of them, by up to 0.3 eV (16%). It moved their changes of work function, which depend strongly on the packing, by about 0.14 eV (12%) on average, and by up to 1.6 eV."], "members": [{"member": "R = ethyl", "note": "Protons moved as it relaxed. In each cell the molecules have given 1 to the face, where by the equation they give 2. The values are of the relaxed structure.", "rev-vdW-DF2": -1.33, "r²SCAN+rVV10": -1.46, "optB88-vdW": -1.51, "BEEF-vdW": -1.01}, {"member": "R = butyl", "note": "Protons moved as it relaxed. In each cell the molecules have given 1 to the face, where by the equation they give 2. The values are of the relaxed structure.", "rev-vdW-DF2": -1.48, "r²SCAN+rVV10": -1.63, "optB88-vdW": -1.73, "BEEF-vdW": -1.1}, {"member": "R = phenyl", "note": "Protons moved as it relaxed. In each cell the molecules have given 1 to the face, where by the equation they give 2. The values are of the relaxed structure.", "rev-vdW-DF2": -1.33, "r²SCAN+rVV10": -1.52, "optB88-vdW": -1.59, "BEEF-vdW": -0.8}, {"member": "R = benzyl", "rev-vdW-DF2": -1.39, "r²SCAN+rVV10": -1.58, "optB88-vdW": -1.69, "BEEF-vdW": -0.8}, {"member": "R = octyl", "rev-vdW-DF2": -1.81, "r²SCAN+rVV10": -1.96, "optB88-vdW": -2.22}, {"member": "R = 11-aminoundecyl", "rev-vdW-DF2": -2.17, "r²SCAN+rVV10": -2.34, "optB88-vdW": -2.72, "BEEF-vdW": -1.47}, {"member": "R = 11-hydroxyundecyl", "rev-vdW-DF2": -2.19, "r²SCAN+rVV10": -2.36, "optB88-vdW": -2.73, "BEEF-vdW": -1.49}, {"member": "R = undec-10-enyl", "rev-vdW-DF2": -1.95, "r²SCAN+rVV10": -2.13, "optB88-vdW": -2.44, "BEEF-vdW": -1.32}, {"member": "R = undecyl", "rev-vdW-DF2": -2.07, "r²SCAN+rVV10": -2.23, "optB88-vdW": -2.59, "BEEF-vdW": -1.37}, {"member": "R = biphenyl-4-yl", "note": "Protons moved as it relaxed. In each cell the molecules have given 1 to the face, where by the equation they give 2. The values are of the relaxed structure.", "rev-vdW-DF2": -1.45, "r²SCAN+rVV10": -1.65, "optB88-vdW": -1.84, "BEEF-vdW": -0.64}, {"member": "R = dodecyl", "rev-vdW-DF2": -2.13, "r²SCAN+rVV10": -2.24, "optB88-vdW": -2.65, "BEEF-vdW": -1.64}, {"member": "R = octadecyl", "rev-vdW-DF2": -2.66, "r²SCAN+rVV10": -2.79, "optB88-vdW": -3.4, "BEEF-vdW": -2.01}]}, {"quantity": "the change of work function, in eV", "methods_and_checks": ["Plane-wave PAW DFT in VASP 6.6.1, at 0 K with no vibrations. rev-vdW-DF2 relaxed the structures, and r²SCAN+rVV10, optB88-vdW and BEEF-vdW are single points on those. These calculations missed our marks against measured monolayers, as their changes of work function are off by 69 to 87%, mostly too negative, and their energies are unchecked. A second, harder search of 55 random layers found a packing over 0.1 eV lower for 3 of them, by up to 0.3 eV (16%). It moved their changes of work function, which depend strongly on the packing, by about 0.14 eV (12%) on average, and by up to 1.6 eV."], "members": [{"member": "R = ethyl", "note": "Protons moved as it relaxed. In each cell the molecules have given 1 to the face, where by the equation they give 2. The values are of the relaxed structure.", "rev-vdW-DF2": -1.74, "r²SCAN+rVV10": -1.75, "optB88-vdW": -1.74, "BEEF-vdW": -1.66}, {"member": "R = butyl", "note": "Protons moved as it relaxed. In each cell the molecules have given 1 to the face, where by the equation they give 2. The values are of the relaxed structure.", "rev-vdW-DF2": -1.55, "r²SCAN+rVV10": -1.56, "optB88-vdW": -1.55, "BEEF-vdW": -1.48}, {"member": "R = phenyl", "note": "Protons moved as it relaxed. In each cell the molecules have given 1 to the face, where by the equation they give 2. The values are of the relaxed structure.", "rev-vdW-DF2": -2.13, "r²SCAN+rVV10": -2.15, "optB88-vdW": -2.14, "BEEF-vdW": -2.09}, {"member": "R = benzyl", "rev-vdW-DF2": -0.8, "r²SCAN+rVV10": -0.73, "optB88-vdW": -0.8, "BEEF-vdW": -0.71}, {"member": "R = octyl", "rev-vdW-DF2": -0.84, "r²SCAN+rVV10": -0.77, "optB88-vdW": -0.83}, {"member": "R = 11-aminoundecyl", "rev-vdW-DF2": -0.45, "r²SCAN+rVV10": -0.39, "optB88-vdW": -0.43, "BEEF-vdW": -0.34}, {"member": "R = 11-hydroxyundecyl", "rev-vdW-DF2": -0.11, "r²SCAN+rVV10": -0.06, "optB88-vdW": -0.09, "BEEF-vdW": 0.0}, {"member": "R = undec-10-enyl", "rev-vdW-DF2": -0.41, "r²SCAN+rVV10": -0.33, "optB88-vdW": -0.4, "BEEF-vdW": -0.31}, {"member": "R = undecyl", "rev-vdW-DF2": -0.87, "r²SCAN+rVV10": -0.8, "optB88-vdW": -0.86, "BEEF-vdW": -0.77}, {"member": "R = biphenyl-4-yl", "note": "Protons moved as it relaxed. In each cell the molecules have given 1 to the face, where by the equation they give 2. The values are of the relaxed structure.", "rev-vdW-DF2": -2.2, "r²SCAN+rVV10": -2.23, "optB88-vdW": -2.21, "BEEF-vdW": -2.16}, {"member": "R = dodecyl", "rev-vdW-DF2": -1.05, "r²SCAN+rVV10": -1.0, "optB88-vdW": -1.04, "BEEF-vdW": -0.94}, {"member": "R = octadecyl", "rev-vdW-DF2": -0.98, "r²SCAN+rVV10": -0.92, "optB88-vdW": -0.97, "BEEF-vdW": -0.87}]}]}